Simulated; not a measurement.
{"formula": "Ag2PdF4", "space_group": "P2_1/c", "property": "electric field gradients and quadrupole couplings", "method": {"name": "r²SCAN", "program": "dft", "known_error": "In our tests on 74 crystals, 83 quadrupole couplings of various elements lay typically 10% from the measured ones, and within 25% four times in five, though small ones can be far off."}, "notes": ["The gradients are for atoms at rest. Vzz is the tensor's principal value of largest size. A site's number counts its element's sites in the structure's order.", "The remaining notes are on the crystal's structure and ground state.", "r²SCAN puts Cu's and Ag's filled d levels too high, so such a compound's gap is typically 1 to 2 eV too narrow, and can close."], "caution": "Some of these results are doubtful; see the notes after them.", "values": {"sites": {"Ag": {"Vzz_1e21_V_per_m2": 3.34, "asymmetry": 0.94, "Vzz_axis": "at 60° to its shortest bond (to F)"}, "Pd": {"Vzz_1e21_V_per_m2": null}, "F1": {"Vzz_1e21_V_per_m2": 13.1, "asymmetry": 0.38}, "F2": {"Vzz_1e21_V_per_m2": 14.2, "asymmetry": 0.28}}}, "structure": {"cell": {"a": 3.824, "b": 8.827, "c": 5.962, "beta": 95.3}, "sites": [["Ag", "4e", 0.3219, 0.1667, 0.6586], ["Pd", "2a", 0, 0, 0], ["F", "4e", 0.2007, 0.706, 0.5221], ["F", "4e", 0.2775, 0.0505, 0.2858]], "relaxed_in": "r²SCAN", "starting_structure": "a guess, made by putting other elements into another crystal's structure, and relaxing or resizing it with learned potentials"}, "ground_state": {"method": "r²SCAN", "program": "dft", "energy_above_hull_meV_per_atom": 0, "magnetic_order": "none"}, "notes_on_the_results": {"notes": ["In 10²¹ V/m², Vzz comes out as −21.8 (asymmetry 0.04) at Pd. That isn't given as a value, since it's what is left of large parts that cancel, on which our codes have disagreed.", "By Löwdin's projections, Ag's d orbitals hold 9.95 electrons, and dxy + dx²−y² − (dxz + dyz)/2 − dz² is +0.01, with z along the axis of Vzz. These counts move charge from anions to cations, so they compare only between sites with like neighbours, and to about 0.03 electron. A positive imbalance makes Vzz more positive, but uneven p orbitals, which aren't counted, often outweigh it.", "Where the asymmetry is near 1, Vzz's sign and axis say little.", "The remaining notes are on the crystal's structure and ground state.", "The crystal's relaxation began in space group P-1 with 14 atoms in the primitive cell, and ended within 0.03 Å of the higher symmetry of space group P2_1/c.", "Learned potentials relaxed some other structures of this formula and put them higher, and DFT didn't calculate them, so one may still be lower."]}, "run_times": {"this_property": ["r²SCAN single point with electric field gradients (14 atoms, 210 k-points): 7 s on 16 vCPUs (AMD EPYC).", "r²SCAN single point (14 atoms, 210 k-points): 12 s on 16 vCPUs (AMD EPYC).", "Together these used 5.1 vCPU-minutes."]}}